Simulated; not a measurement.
{"formula": "Ca6V2N6H", "space_group": "R-3", "property": "orbital make-up of the electronic states", "method": {"name": "r²SCAN, with Löwdin's projections of the states", "program": "our DFT code", "known_error": "In our tests on 61 crystals, our DFT code and VASP agreed within 0.05 eV on a centre and 1 point on a share nine times in ten, but another choice of orbitals often changes a share by 10 to 60% of itself, and typically moves a centre by 0.1 eV, or by 0.3 for an early metal's d and 0.7 for a metal's p."}, "notes": ["Our DFT code projects the states on free atoms' orbitals, made orthogonal by Löwdin's method, and our own script averages over energy, so counts and shares are approximate.", "A shell's centre is the mean energy of the middle 80% of its filled states, over all its element's atoms, and its marks are the means around their 10% and 90% points. Its count includes its share of the bonds, so a formally empty shell has one too.", "What a shell has below the lowest energy that is counted, as in the 2s bands of N, O and F, is left out, so its count can be short.", "Energies are from the valence-band top, and states are counted down to −12 eV. A shell may have gaps between its marks, so its centre is a mean and needn't be a level. Weight in a distant band can pull a mark far out, and the centre too.", "The shares of the highest filled and the lowest empty state are means over any states that are degenerate with them. Those within 0.3 eV can differ, since a flatter band nearby can outweigh that state.", "The rest of the states lies in shells that aren't named, such as most elements' outer s, or in no orbital, as between the atoms. Most metals' empty p shells aren't projected on, so their neighbours' counts and shares take in part of that weight.", "The empty d shell of Ca is projected on for the shares, and not for the counts.", "The d shell of Ca is wide enough to take in part of the neighbours' states, so its weight in the filled states can be too high.", "The remaining notes are on the crystal's structure and ground state.", "r²SCAN can choose the wrong magnetic order, or give one to a crystal that really has none."], "caution": "The crystal's structure or ground state is in some doubt; see the notes after the results.", "values": {"filled_shells": {"V 3d": {"electrons_per_atom": 3.4, "centre_eV": -3.5, "lower_mark_eV": -4.8, "upper_mark_eV": -1.2}, "N 2p": {"electrons_per_atom": 4.6, "centre_eV": -3.61, "lower_mark_eV": -4.7, "upper_mark_eV": -2.6}, "H 1s": {"electrons_per_atom": 1.6, "centre_eV": -4.39, "lower_mark_eV": -5.3, "upper_mark_eV": -3.1}}, "shares_within_0.3_eV_of_the_valence_band_top_percent": {"V 3d": 48, "Ca 3d": 28, "N 2p": 19, "the rest": 4}, "shares_within_0.3_eV_of_the_conduction_band_bottom_percent": {"V 3d": 46, "Ca 3d": 36, "N 2p": 14, "the rest": 5}, "shares_of_the_highest_filled_state_percent": {"V 3d": 50, "N 2p": 24, "Ca 3d": 22, "the rest": 4}, "shares_of_the_lowest_empty_state_percent": {"V 3d": 46, "Ca 3d": 38, "N 2p": 11, "the rest": 5}}, "structure": {"cell": {"a": 9.055, "c": 9.32}, "sites": [["Ca", "18f", 0.0549, 0.2716, 0.157], ["V", "6c", 0, 0, 0.3664], ["N", "18f", 0.0458, 0.2127, 0.6844], ["H", "3a", 0, 0, 0]], "relaxed_in": "r²SCAN", "starting_structure": "a guess, made by putting other elements into another crystal's structure, and relaxing or resizing it with learned potentials"}, "ground_state": {"method": "r²SCAN", "program": "our DFT code", "energy_above_hull_meV_per_atom": 0, "magnetic_order": "antiferromagnetic"}, "notes_on_the_results": {"notes": ["The remaining notes are on the crystal's structure and ground state.", "In its magnetic order, a distortion strains the crystal by up to 0.8% and shifts atoms by up to 0.05 Å, which is averaged out in the structure that is given.", "In r²SCAN, a gap as narrow as this crystal's is often half the real one, or less."]}, "run_times": {"this_property": ["Our DFT code, r²SCAN single point with density of states, 2 runs (30 atoms, 80 k-points, 378-point k-mesh for the density of states, spin-polarised): 2.9 to 3.4 min each on 16 vCPUs (Intel Xeon).", "Of these, the runs added for the analysis of the shells (methods run: r²SCAN) used 46 vCPU-minutes.", "Of these, the runs added for the analysis of the band edges (methods run: r²SCAN) used 54 vCPU-minutes.", "A calculation may also rest on runs that weren't added for it."]}}